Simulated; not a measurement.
{"reaction": "Rh(hfac)(CO)2 + HCl → RhH(hfac)Cl(CO)2", "what": "Oxidative addition in the gas: the metal inserts into the Cl–H bond of HCl.", "abbreviations": {"hfac": "hexafluoroacetylacetonate, C5HO2F6"}, "about": "One reaction of two uncharged molecules in the gas. The first is a precursor for atomic layer or chemical vapour deposition, a fragment of one or the product of its earlier exchanges, and the other a co-reactant, etchant, by-product or radical that it may meet. Such reactions run where doses overlap, and are only analogues of those on a surface. The reaction was listed by rule, so the same pair may react faster in another way, and its molecules may never have been made. Each is taken as a monomer, though some, such as BH3 and many of Al's, dimerise. Formulas show which atoms are joined, and no multiple bonds.", "method": {"program": "PySCF 2.15.1, in Gaussian basis sets with density fitting. Elements beyond Kr have scalar-relativistic core potentials, and lighter ones no relativity.", "search": "The learned potential OrbMol-v2 searched each molecule's shapes, conformers and spins. It sought the path from random guesses with the bonds half made, and by drawing the free molecules together, and followed each saddle down on both sides. Isomers of one complex are taken to interconvert freely.", "structures": "The lowest few forms of each molecule and the lowest path's saddles were relaxed in ωB97X-D3(BJ), in def2-TZVP with def2-SVP on C and H. So were that path's intermediates, and the reactants' complex and the deepest one where the potential binds them by over 34 kJ/mol, in one whole spin. That functional also gave the harmonic vibrations (by finite differences), the dipoles, the Mayer bond orders and the Hirshfeld charges, whose free atoms are spherical, spin-restricted Hartree–Fock ones.", "energies": "Single points on those structures in def2-TZVPD, with no counterpoise correction. ωB97M-V is the main method, and each molecule has the spin that is lowest in it. Open shells are unrestricted, and so is a singlet saddle, pair's complex or molecule with a partly filled d shell, where ωB97X-D3(BJ) finds that lower. Those states were tested for stability only in that functional, from which the others start. The d⁰ molecules of Cr, Ru and Os were tested too, unless a doubt says otherwise, but are taken as open shells only where all four functionals prefer that by 8 kJ/mol or more, since exact exchange favours it. Other singlet molecules are restricted and untested. r²SCAN has no exact exchange, and usually puts barriers too low. Spin–orbit coupling is left out, but for the levels of free O, OH and halogen atoms, which are from separate first-order PBE0 runs in our DFT code.", "thermal_terms": "Ideal gases at 1 bar, of rigid rotors with unscaled harmonic vibrations, each in one conformer. The entropy of modes under about 100 cm⁻¹ is damped by Grimme's formula. All the methods share these terms.", "rates": "Transition-state theory from the free reactants over each saddle, with Eckart's tunnelling. That is in series with their meeting, as hard spheres 5 Å across, and with the products' parting, by detailed balance with such a meeting (or for a single product, with its falling apart at kT/h). They're forward rates, in the limit of high pressure, with any complex in a steady state. An error of 10 kJ/mol changes one eightfold at 300 °C. The shared entropies' error can be tenfold too, and isn't in the spread."}, "known_errors": ["Against measurements on small molecules, ωB97M-V missed three of our five marks. Its reaction enthalpies are off by 7 kJ/mol on average (8%) in 27 cases with no transition metal, which passed, and by 20 (24%) in 14 with one, which missed. Its 16 rates of abstraction are off threefold on average, which passed. Its 12 other rates are off twentyfold, and their changes between like cases by 106%, which missed. The worst are its only two of transition metals: Ti(NMe2)4 with NH3 is ten million times too slow, for no known reason, and Fe(CO)4 with H2, which changes spin, 20,000 times too fast. Its 20 activation energies are off by 7 kJ/mol (42%), which missed. In that order CCSD(T), which lacks that Ti case, is off by 6%, 16%, elevenfold, eightfold and 21%. Four more cases have no calculated rate. Nearly all the rates are of silanes and germanes, and none is of Mo, W, Ru, Rh or Ir, nor of an exchange between centres, a silylation, an addition to an oxo or a transfer of O.", "In 47 random cases with a rate, most of them small, a separate search from other random starts gave one over ten times higher in 1 (2%), by 300,000 times, and over ten times lower in 2.", "DFT refines only the potential's lowest saddle for a stage, unless that fails. "], "molecules": {"Rh(hfac)(CO)2": {"spin": "singlet", "charges_e": ["Rh +0.25"], "dipole_D": 1.22, "symmetry_number": 2}, "HCl": {"spin": "singlet", "reacting_bonds": ["Cl–H 1.28 Å, order 0.99"], "charges_e": ["Cl -0.13"], "dipole_D": 1.26, "symmetry_number": 1}, "RhH(hfac)Cl(CO)2": {"spin": "singlet", "reacting_bonds": ["Rh–Cl 2.30 Å, order 0.90", "Rh–H 1.52 Å, order 0.90"], "charges_e": ["Rh +0.41"], "dipole_D": 4.83, "symmetry_number": 1}}, "the_parted_bond_in_the_product": "Cl–H 2.70 Å, order 0.02", "reaction_enthalpy_at_298_K_kJ_mol": {"ωB97M-V": 20.5, "PW6B95-D3(BJ)": 31.3, "PBE0-D3(BJ)": 25.0, "r²SCAN-D4": 3.4, "range": "27.9 kJ/mol, 139% of their mean size", "signs": "agree"}, "of_which_zero_point_kJ_mol": 9.7, "reaction_entropy_at_298_K_J_mol_K": -143.5, "ωB97M-V_reaction_free_energy_at_1_bar_kJ_mol": {"100 °C": 74.3, "200 °C": 89.1, "300 °C": 103.8, "400 °C": 118.5}, "paths": [{"whole_spin": "singlet", "tries": 240, "path": "The lowest found. A lower one may exist.", "stages": [{"saddle_between": "the reactants' complex and the product, by descents on the potential, whose saddle is like this one", "imaginary_mode_cm-1": "783i", "enthalpy_over_the_free_reactants_at_298_K_kJ_mol": {"ωB97M-V": 92.4, "PW6B95-D3(BJ)": 95.7, "PBE0-D3(BJ)": 85.7, "r²SCAN-D4": 65.6, "range": "30.1 kJ/mol, 35% of their mean size", "signs": "agree"}, "of_which_zero_point_kJ_mol": -0.8, "entropy_at_298_K_J_mol_K": -134.9, "parting": ["Cl–H 1.61 Å, order 0.44"], "forming": ["Rh–Cl 2.42 Å, order 0.63", "Rh–H 1.63 Å, order 0.53"], "charge_on_the_first_reactants_atoms_e": 0.12, "structure_Å": "Rh 0.00 0.00 0.00; C 1.58 0.66 -0.80; O 2.53 1.02 -1.32; C -0.86 1.67 -0.14; O -1.40 2.66 -0.21; O 0.89 -1.83 0.09; C 0.97 -2.56 1.12; C 0.64 -2.30 2.44; H 0.78 -3.10 3.17; C 0.18 -1.05 2.91; O -0.05 -0.01 2.27; C -0.05 -0.89 4.44; F -1.27 -0.39 4.68; F 0.86 -0.03 4.94; F 0.06 -2.04 5.11; C 1.56 -3.95 0.77; F 0.81 -4.55 -0.17; F 1.63 -4.77 1.83; F 2.80 -3.80 0.27; Cl -2.11 -1.15 -0.24; H -0.95 -0.58 -1.20"}]}], "rates": {"°C": [100, 200, 300, 400], "log10_rate_constant_cm3_per_molecule_and_s": {"ωB97M-V": [-26.3, -23.5, -21.6, -20.3], "PW6B95-D3(BJ)": [-26.7, -23.8, -21.9, -20.6], "PBE0-D3(BJ)": [-25.3, -22.7, -21.0, -19.8], "r²SCAN-D4": [-22.5, -20.5, -19.2, -18.2], "range": [4.2, 3.3, 2.7, 2.4]}, "ωB97M-V_log10_chance_per_collision": [-16.9, -14.1, -12.3, -11.0], "ωB97M-V_limited_at_300_°C_by": "a saddle", "ωB97M-V_tunnelling_factor_at_the_highest_saddle": [1.5, 1.3, 1.2, 1.1]}, "doubts": ["A single product has to lose its energy in collisions, so at a reactor's low pressure the rate can be far lower, or the product may fall apart in another way."], "run_times": ["search over shapes, conformers and spins, with the learned potential OrbMol-v2, 3 runs (2 to 21 atoms): 10 to 192 s each on 4 vCPUs (AMD EPYC).", "ωB97X-D3(BJ) relaxations and vibrations, and single points in four functionals, in PySCF, 2 runs (19 to 21 atoms): 2,607 to 5,185 s each on 32 vCPUs (AMD EPYC, Intel Xeon).", "ωB97X-D3(BJ) relaxations and vibrations, and single points in four functionals, in PySCF (2 atoms): 8 s on 4 vCPUs (AMD EPYC).", "search for a reaction's path, with the learned potential OrbMol-v2, 2 runs (21 atoms): 743 to 1,284 s each on 16 vCPUs (AMD EPYC).", "ωB97X-D3(BJ) saddle search and vibrations, and single points in four functionals, in PySCF (21 atoms): 2,964 s on 32 vCPUs (AMD EPYC)."]}